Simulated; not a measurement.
{"formula": "Ca6InN5", "space_group": "P6_3/mcm", "property": "orbital make-up of the electronic states", "method": {"name": "r²SCAN, with Löwdin's projections of the states", "program": "our DFT code", "known_error": "In our tests on 61 crystals, our DFT code and VASP agreed within 0.05 eV on a centre and 1 point on a share nine times in ten, but another choice of orbitals often changes a share by 10 to 60% of itself, and typically moves a centre by 0.1 eV, or by 0.3 for an early metal's d and 0.7 for a metal's p."}, "notes": ["Our DFT code projects the states on free atoms' orbitals, made orthogonal by Löwdin's method, and our own script averages over energy, so counts and shares are approximate.", "A shell's centre is the mean energy of the middle 80% of its filled states, over all its element's atoms, and its marks are the means around their 10% and 90% points. Its count includes its share of the bonds, so a formally empty shell has one too.", "Energies are from the valence-band top, and states are counted down to −12 eV, or −17 for In 5s. A shell may have gaps between its marks, so its centre is a mean and needn't be a level. Weight in a distant band can pull a mark far out, and the centre too.", "The shares of the highest filled and the lowest empty state are means over any states that are degenerate with them. Those within 0.3 eV can differ, since a flatter band nearby can outweigh that state.", "The empty d shell of Ca is projected on for the shares, and not for the counts.", "The d shell of Ca is wide enough to take in part of the neighbours' states, so its weight in the filled states can be too high.", "These states are calculated without spin–orbit coupling, which would split In 5p."], "caution": "Some of these results are doubtful; see the notes after them.", "structure": {"cell": {"a": 6.464, "c": 12.29}, "sites": [["Ca", "12k", 0.4187, 0, 0.121], ["In", "2a", 0, 0, 0.25], ["N", "4d", "1/3", "2/3", 0], ["N", "6g", 0.6831, 0, 0.25]], "relaxed_in": "r²SCAN", "starting_structure": "a guess, made by putting other elements into another crystal's structure, and relaxing or resizing it with learned potentials"}, "values": {"filled_shells": {"In 5s": {"electrons_per_atom": 1.0, "centre_eV": -6.35, "lower_mark_eV": -12.9, "upper_mark_eV": -4.3}, "In 5p": {"electrons_per_atom": 1.7, "centre_eV": -4.19, "lower_mark_eV": -11.7, "upper_mark_eV": -1.6}, "N 2p": {"electrons_per_atom": 4.7, "centre_eV": -0.89, "lower_mark_eV": -2.5, "upper_mark_eV": -0.2}}, "shares_within_0.3_eV_of_the_valence_band_top_percent": {"N 2p": 80, "Ca 3d": 16, "the rest": 4}, "shares_within_0.3_eV_of_the_conduction_band_bottom_percent": {"Ca 3d": 29, "N 2p": 13, "the rest": 57}, "shares_of_the_highest_filled_state_percent": {"N 2p": 89, "Ca 3d": 6, "the rest": 5}, "shares_of_the_lowest_empty_state_percent": {"Ca 3d": 26, "N 2p": 8, "the rest": 66}}, "ground_state": {"method": "r²SCAN", "program": "our DFT code", "energy_above_hull_meV_per_atom": 70, "magnetic_order": "none"}, "notes_on_the_results": {"notes": ["What a shell has below the lowest energy that is counted, as in the 2s bands of N, O and F, is left out, so its count can be short. That limit may run through a band here, so the marks and centres of In 5p may depend on it.", "The rest of the states lies in shells that aren't named, such as most elements' outer s, or in no orbital, as between the atoms. At the conduction-band bottom it is so large that the named shells are a poor description. Most metals' empty p shells aren't projected on, so their neighbours' counts and shares take in part of that weight.", "The remaining notes are on the crystal's structure and ground state.", "At its size, the gap in r²SCAN is typically 20 to 40% too narrow, by our tests, and can be under half the real one."]}, "run_times": {"this_property": ["Our DFT code, r²SCAN single point with density of states, 2 runs (24 atoms, 108 k-points, 500-point k-mesh for the density of states): 23 to 36 s each on 16 vCPUs (AMD EPYC).", "Of these, the runs added for the analysis of the shells (methods run: r²SCAN) used 6.1 vCPU-minutes.", "Of these, the runs added for the analysis of the band edges (methods run: r²SCAN) used 9.6 vCPU-minutes.", "A calculation may also rest on runs that weren't added for it."]}}